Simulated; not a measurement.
{"property": "how strain changes a point defect's energies", "host": "θ-Al2O3", "formula": "Al2O3", "defect": "Si on a site of Al paired with a vacancy of Al", "symbol": "Si_Al–v_Al", "method": "Plane-wave PAW DFT, in a supercell of 190 sites with one k-point away from Γ, Gaussian smearing of 0.01 eV and no symmetry, at 0 K and without vibrations, dispersion or spin–orbit coupling. Each charge starts from its own lowest site, structure and spin, which a search of many sites, rebonded shapes and random moves had found in r²SCAN and HSE06, without strain and with an older build. HSE06 relaxed the atoms to 0.005 eV/Å without strain, and to 0.01 at each strain of the series. DD-r²SCAN and r²SCAN each moved the atoms again, without strain. Each method has its own lattice and elastic constants, and its cutoff's middle is 510 eV in HSE06, 570 eV in DD-r²SCAN and 570 eV in r²SCAN. DD-r²SCAN is a dielectric-dependent global hybrid on r²SCAN, whose 33.2% of exact exchange is the inverse of r²SCAN's optical permittivity. Each relaxed cell was searched for lower electronic states. A strained one starts from the unstrained structure and magnetic order, so another form may come lower under strain. Dipoles come from the stress less the perfect supercell's, averaged over the defect's own symmetry. Charged formation energies have Kumagai and Oba's correction, with r²SCAN's static permittivity and its slope in the strain. Their dipoles take the band edge's own slope, in place of the program's estimated offset.", "known_error": "Against measurements, and as a share of their mean size, HSE06 missed the volumes of 12 dopants in Si, Ge, GaAs and diamond by 20% on average, the pressure shifts of 16 levels in Si, Ge, GaAs and InP by 19%, and the traceless dipoles of 6 defects in Si and diamond by 26%, with every clear sign right. Most of those levels' shifts are largely the band's own. No other host was checked, and so no oxide or nitride.", "definitions": "Strain and stress are positive in tension. The conventional cell's a lies along x and its b in the plane of x and y, and tensors are listed as xx, yy, zz, yz, xz and xy. The elastic dipole is minus the formation energy's slope in the strain, with the atoms' chemical potentials fixed. The relaxation volume is that energy's slope in the pressure, where 1 Å³ is 6.24 meV/GPa. It's the crystal's change of volume at a fixed number of sites. An atom's listed neighbours are only its nearest, and may leave out bonds that are over about a tenth longer. So these volumes and the series leave out the new site that a vacancy's atom may take elsewhere, which its formation volume and enthalpy would include. A charged defect's values depend on where its electrons go, and have the Fermi level tied to the valence band's top unless they name the conduction band. Where a strain splits either edge, dipoles and slopes take its mean, while the series takes the highest valence state and the lowest conduction one. Under biaxial strain the crystal is a film on the named plane with a free face, and under uniaxial stress a bar along the named direction with free sides, both by linear elasticity. The values hold only for the printed form and its copies under the host's symmetry. Any form on an unlike site or along an unlike bond wasn't strained, though it can lie close in energy and have slopes of the other sign.", "notes": ["By the search it can also take the charge -1, 0, +1 and +2, at which it wasn't strained."], "host_crystal": {"space_group": "C2/m", "a_b_c_Å": {"HSE06": [11.802, 2.908, 5.615], "DD-r²SCAN": [11.706, 2.886, 5.578], "r²SCAN": [11.809, 2.91, 5.621]}, "β_in_HSE06_degrees": 104.1, "volume_per_atom_Å3": {"HSE06": 9.35, "DD-r²SCAN": 9.14, "r²SCAN": 9.37}, "bulk_modulus_GPa": {"HSE06": 203, "DD-r²SCAN": 219, "r²SCAN": 203}, "elastic_constants_in_HSE06_GPa": {"C11": 295, "C12": 123, "C13": 148, "C15": -30, "C22": 427, "C23": 72, "C25": 16, "C33": 443, "C35": 16, "C44": 81, "C46": 23, "C55": 112, "C66": 132}, "band_gap_eV": {"HSE06": 6.6, "DD-r²SCAN": 8.9, "r²SCAN": 5.57}, "gap_under_pressure_meV_per_GPa": {"HSE06": 45.4, "DD-r²SCAN": 45.2, "r²SCAN": 44.9}, "dipole_to_add_per_unit_charge_for_the_conduction_band_in_HSE06_eV": [8.7, 9.1, 10.5, 0.0, -1.7, 0.0]}, "states": [{"charge": -2, "net_spin_μB": 0, "structure_in_HSE06": {"point_group_within_0.1_Å": "2/m", "in_words": "One Si lies between the sites, with 6 O at 1.74 to 1.83 Å. A site of Al, which in the perfect crystal has 4 neighbours at a mean 1.76 Å, is empty, with 3 O at 1.69 to 1.76 Å and 1 O at 1.97 Å from its middle. A second has the same distances.", "nearest_atoms_Å": ["Si 0.00 0.00 0.00", "O 0.30 1.32 -1.23", "O -0.30 1.33 1.23", "O -0.30 -1.32 1.23", "O 0.30 -1.33 -1.23", "O -1.62 0.00 -0.62", "O 1.62 0.00 0.62", "O -2.75 -0.01 2.49", "O 2.75 0.01 -2.49"]}, "Bader_charges_and_volumes_in_HSE06": "Si +3.31 e and 2.6 Å³; the perfect host's Al +2.58 e and 3.3 Å³; the perfect host's O -1.72 e and 13.4 Å³", "elastic_dipole_eV": {"HSE06": [5.3, -19.2, 2.1, 0.0, -2.4, 0.0], "DD-r²SCAN": [4.8, -20.9, 1.8, 0.0, -2.3, 0.0], "r²SCAN": [5.0, -19.2, 1.7, 0.0, -1.8, 0.0]}, "relaxation_volume_Å3": {"HSE06": -2.5, "DD-r²SCAN": -2.9, "r²SCAN": -2.7}, "relaxation_volume_with_the_Fermi_level_at_the_conduction_band_Å3": {"HSE06": -17.0, "DD-r²SCAN": -17.4, "r²SCAN": -17.0}, "slopes_of_the_formation_energy": {"meV_per_%_of_biaxial_strain": {"(0 0 1)": {"HSE06": 154, "DD-r²SCAN": 175, "r²SCAN": 154}}, "meV_per_%_of_strain_under_uniaxial_stress": {"[1 0 0]": {"HSE06": -86, "DD-r²SCAN": -85, "r²SCAN": -86}}}}], "agreement_of_the_methods": "Each of the defect's volumes and slopes has 3 methods. Of the 4 that aren't close to zero, they agree on every sign, and their range is a median 7% of the largest size.", "series_in_HSE06": {"hydrostatic_pressure": {"volume_change_%": [-1.5, 0.0, 1.5], "pressure_GPa": [3.14, 0.0, -2.96], "band_gap_eV": [6.74, 6.601, 6.464], "charge_-2": {"change_in_formation_energy_meV": [-57, 0, 42], "mean_distance_from_Si_to_its_6_nearest_O_Å": [1.796, 1.803, 1.809], "mean_distance_from_an_empty_site_of_Al_to_its_neighbours_Å": [1.762, 1.777, 1.793]}}, "biaxial_strain_on_(0 0 1)": {"strain_%": [-2.0, -1.0, 0.0, 1.0, 2.0], "stress_GPa": [-8.42, -4.26, 0.0, 4.25, 8.42], "volume_change_per_unit_strain": 1.5, "band_gap_eV": [6.832, 6.719, 6.601, 6.475, 6.341], "rise_of_the_valence_top_beyond_its_mean_slope_meV": [-4, 0, 0, 0, -1], "charge_-2": {"change_in_formation_energy_meV": [-388, -179, 0, 140, 240], "mean_distance_from_Si_to_its_6_nearest_O_Å": [1.789, 1.795, 1.803, 1.81, 1.818], "mean_distance_from_an_empty_site_of_Al_to_its_neighbours_Å": [1.755, 1.765, 1.777, 1.79, 1.803]}}, "uniaxial_stress_along_[1 0 0]": {"strain_%": [-1.0, 0.0, 1.0], "stress_GPa": [-2.06, 0.0, 2.1], "volume_change_per_unit_strain": 0.44, "band_gap_eV": [6.627, 6.601, 6.574], "charge_-2": {"change_in_formation_energy_meV": [79, 0, -91], "mean_distance_from_Si_to_its_6_nearest_O_Å": [1.803, 1.803, 1.803], "mean_distance_from_an_empty_site_of_Al_to_its_neighbours_Å": [1.773, 1.777, 1.781]}}}, "run_times": ["HSE06 relaxation and search for lower states of the perfect supercell, in the DFT code (190 atoms): 25 s on one H200.", "HSE06 relaxation and search for lower states, in the DFT code (189 atoms): 25 s on one H100.", "HSE06 relaxations and searches for lower states under strain of the perfect supercell, in the DFT code, 3 runs (190 atoms): 43 to 73 s each on one H200.", "HSE06 relaxations and searches for lower states under strain, in the DFT code (189 atoms): 173 s on one H100.", "DD-r²SCAN relaxation and search for lower states of the perfect supercell, in the DFT code (190 atoms): 34 s on one H200.", "DD-r²SCAN relaxation and search for lower states, in the DFT code (189 atoms): 43 s on one H100.", "r²SCAN relaxation and search for lower states of the perfect supercell, in the DFT code (190 atoms): 121 s on 8 vCPUs (AMD EPYC).", "r²SCAN relaxation and search for lower states, in the DFT code (189 atoms): 456 s on 8 vCPUs (Intel Xeon)."]}